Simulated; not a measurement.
{"material": "amorphous Al₆₂Si₃₈ oxynitride with 31% N", "family": "silicate, aluminate and oxynitride glasses", "design": {"Al": 62, "Mg": 0, "Sr": 0, "La": 0, "Y": 0, "Sc": 0, "Ta": 0, "Ti": 0, "nitrogen": 31}, "nominal_atomic_percent": {"Al": 25.17, "Si": 15.43, "O": 40.99, "N": 18.41}, "method": "One small cell of this glass, which a learned potential quenched from the melt. r²SCAN in the DFT code relaxed the atoms without spin, in a cell whose volume the potential had set, and HSE06 was run on the result. A gap lies between a cell's highest filled and lowest empty levels at Γ, so tail and defect states count. The formation energy is from the elements' crystals and O₂ and N₂ molecules, with no correction. The quench is many orders of magnitude faster than any real melt's, and the glass has no hydrogen or pores, so a deposited film may be denser or lighter. This composition may crystallise, unmix or lose nitrogen when it is really melted.", "check_against_measurements": "None of these values has been checked against measurements.", "atoms_in_the_cell": {"Al": 20, "N": 14, "O": 33, "Si": 12}, "shows_crystalline_order": false, "formation_energy_ev_per_atom": -2.404, "r2scan_gap_ev": 3.105, "hse06_gap_ev": 3.993, "relaxation": {"converged": true, "steps": 6, "energy_change_ev": -0.1, "largest_force_left_ev_per_angstrom": 0.047}, "structure_from_the_learned_potential": {"cubic_cell_side_angstrom": 9.771, "positions_angstrom": {"Al": [[1.808, 3.095, 8.394], [7.194, 8.906, 5.19], [6.469, 8.324, 8.259], [1.494, 7.608, 0.932], [3.569, 4.797, 0.768], [8.845, 2.826, 2.584], [8.646, 9.723, 1.006], [1.175, 5.903, 8.587], [5.492, 2.548, 9.547], [0.87, 4.797, 3.987], [4.166, 7.793, 0.831], [0.38, 0.578, 8.644], [6.653, 1.517, 2.929], [7.047, 7.542, 1.336], [5.549, 6.364, 6.158], [6.342, 1.33, 7.194], [3.895, 4.646, 4.044], [6.594, 5.326, 9.052], [5.218, 8.459, 3.644], [6.126, 4.203, 1.846]], "N": [[0.574, 9.211, 0.45], [3.045, 9.411, 7.062], [3.063, 2.963, 4.115], [5.193, 4.344, 9.699], [0.723, 3.664, 5.421], [2.127, 1.346, 9.167], [6.82, 9.415, 6.911], [7.265, 5.771, 1.056], [7.194, 3.361, 3.412], [2.813, 2.505, 6.958], [0.026, 2.975, 7.94], [6.26, 0.107, 3.896], [2.429, 5.749, 4.082], [9.284, 5.745, 3.005]], "O": [[1.1, 7.798, 2.832], [2.295, 4.631, 9.047], [0.284, 6.209, 0.412], [0.221, 5.618, 7.22], [5.471, 7.867, 1.949], [1.549, 8.04, 5.344], [8.911, 1.385, 9.625], [4.805, 1.355, 8.369], [8.43, 8.217, 2.138], [3.534, 8.305, 3.689], [3.017, 6.493, 1.048], [0.738, 3.331, 2.863], [6.319, 2.417, 5.871], [8.353, 1.168, 2.319], [6.983, 2.262, 8.602], [2.101, 7.395, 8.595], [6.46, 6.563, 7.748], [4.676, 4.894, 2.494], [0.318, 9.576, 7.132], [4.675, 8.118, 8.898], [1.881, 1.143, 2.253], [7.308, 8.705, 0.019], [3.0, 9.002, 1.025], [5.448, 4.802, 5.192], [5.903, 2.265, 1.459], [2.889, 3.319, 1.369], [8.85, 3.701, 0.989], [6.036, 7.471, 4.908], [3.959, 6.779, 6.734], [7.983, 4.457, 8.61], [8.713, 8.112, 4.669], [8.001, 4.414, 5.912], [1.551, 0.979, 5.132]], "Si": [[3.265, 1.14, 7.823], [3.421, 7.887, 7.747], [2.035, 2.547, 5.45], [9.267, 7.448, 3.333], [6.789, 3.716, 5.073], [8.923, 5.39, 1.344], [2.261, 2.652, 2.661], [1.551, 9.446, 6.109], [9.475, 4.177, 6.67], [8.486, 2.949, 9.043], [1.936, 0.405, 0.838], [2.281, 7.404, 4.04]]}}, "structure_relaxed_by_dft": {"cubic_cell_side_angstrom": 9.771, "positions_angstrom": {"Al": [[1.795, 3.095, 8.377], [7.199, 8.891, 5.203], [6.483, 8.328, 8.261], [1.488, 7.622, 0.908], [3.56, 4.792, 0.748], [8.848, 2.851, 2.601], [8.652, 9.75, 1.02], [1.16, 5.904, 8.56], [5.498, 2.556, 9.548], [0.885, 4.787, 3.979], [4.158, 7.795, 0.853], [0.353, 0.671, 8.596], [6.643, 1.515, 2.941], [7.045, 7.564, 1.35], [5.548, 6.356, 6.166], [6.336, 1.33, 7.196], [3.891, 4.645, 4.05], [6.612, 5.33, 9.048], [5.216, 8.473, 3.669], [6.111, 4.196, 1.852]], "N": [[0.552, 9.224, 0.417], [3.062, 9.409, 7.071], [3.079, 2.96, 4.1], [5.21, 4.353, 9.713], [0.726, 3.625, 5.397], [2.121, 1.368, 9.166], [6.835, 9.421, 6.922], [7.255, 5.797, 1.051], [7.171, 3.355, 3.42], [2.806, 2.495, 6.954], [0.008, 2.902, 7.906], [6.284, 0.094, 3.907], [2.431, 5.753, 4.097], [9.288, 5.739, 3.003]], "O": [[1.097, 7.803, 2.849], [2.267, 4.627, 9.051], [0.279, 6.227, 0.397], [0.242, 5.569, 7.182], [5.468, 7.867, 1.961], [1.56, 8.016, 5.374], [8.899, 1.41, 9.649], [4.802, 1.342, 8.396], [8.437, 8.22, 2.147], [3.532, 8.306, 3.694], [3.011, 6.491, 1.057], [0.76, 3.341, 2.828], [6.279, 2.41, 5.867], [8.354, 1.194, 2.332], [6.983, 2.289, 8.586], [2.1, 7.387, 8.596], [6.47, 6.569, 7.748], [4.675, 4.897, 2.507], [0.333, 9.597, 7.123], [4.68, 8.09, 8.916], [1.869, 1.141, 2.246], [7.294, 8.729, 0.035], [2.97, 8.994, 0.994], [5.444, 4.798, 5.209], [5.893, 2.269, 1.465], [2.934, 3.292, 1.356], [8.841, 3.724, 0.999], [6.038, 7.461, 4.917], [3.959, 6.782, 6.736], [8.011, 4.475, 8.609], [8.713, 8.068, 4.689], [8.0, 4.386, 5.918], [1.589, 0.955, 5.119]], "Si": [[3.266, 1.139, 7.833], [3.425, 7.882, 7.758], [2.05, 2.523, 5.429], [9.268, 7.447, 3.341], [6.778, 3.712, 5.086], [8.91, 5.409, 1.338], [2.28, 2.652, 2.646], [1.566, 9.445, 6.109], [9.481, 4.131, 6.645], [8.486, 2.965, 9.037], [1.908, 0.416, 0.823], [2.287, 7.407, 4.052]]}}, "run_times": ["a learned potential's quench at 7 K/ps in LAMMPS, 4 melts to a run, 4 runs (399 atoms): 3,775 to 6,707 s each on 4 vCPUs (AMD EPYC).", "a learned potential's quench of 6 small cells in LAMMPS (81 atoms): 365 s on 4 vCPUs (AMD EPYC).", "r²SCAN relaxation, 6 runs (79 to 81 atoms): 22 to 42 s each on 16 vCPUs (Intel Xeon).", "r²SCAN single point, 6 runs (79 to 81 atoms): 8 to 13 s each on 16 vCPUs (Intel Xeon).", "HSE06 single point, 6 runs (79 to 81 atoms): 20 to 28 s each on 16 vCPUs (Intel Xeon)."]}